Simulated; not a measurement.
{"formula": "PtTi3Se6", "space_group": "R-3", "property": "magnetic ground state among collinear orders", "method": {"name": "r²SCAN", "program": "dft", "known_error": "On metals with no moment on V to Ni or in an f shell in our tests, it told rightly whether a magnet has a net moment or is an antiferromagnet in 4 of 7, gave moments to 7 of 18 that have no magnetic order, and made weak magnets' moments several times too large. Its competing phases and elements may have used any of our builds. Put on one zero, their energies agreed within 0.13 meV per atom in nine of ten, but about one magnetic run in fifty ended in another state."}, "notes": ["The values leave out spin–orbit coupling."], "structure": {"cell": {"a": 6.205, "c": 18.334}, "sites": [["Pt", "3a", 0, 0, 0], ["Ti", "3b", 0, 0, 0.5], ["Ti", "6c", 0, 0, 0.1659], ["Se", "18f", 0, 0.3397, 0.9167]], "relaxed_in": "r²SCAN", "starting_structure": "a guess, made by putting other elements into a known structure and scaling its cell"}, "values": {"magnetic_order": "none", "kind_of_order_is_decided_in_this_method": true, "net_moment_μB_per_formula_unit": 0.0}, "ground_state": {"method": "r²SCAN", "program": "dft", "energy_above_hull_meV_per_atom": 94}, "notes_on_the_results": {"notes": ["No lower state came from starting with parallel or opposed spins."]}}